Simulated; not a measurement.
{"formula": "AlNb3(AsO4)6", "space_group": "R3", "property": "elastic stiffness", "method": {"name": "r²SCAN, from the stresses under strains of about 1% with the atoms relaxed, at 0 K", "program": "dft", "known_error": "In our tests of r²SCAN on semiconductors and insulators without moments, the bulk modulus was typically 6% from the measured one (167 crystals), and the shear modulus 4%, mostly too high (57)."}, "notes": ["The constants are the independent ones, in Voigt's notation, with x along a and y in the plane of a and b.", "The first three moduli are a polycrystal's, as Hill's means of Reuss's and Voigt's bounds, and they give the sound speeds and the Debye temperature. The hydrostatic bulk modulus is a single crystal's, in the limit of zero pressure. The minimum conductivity is Cahill's estimate of what vibrations alone would carry in the same solid fully disordered, at high temperature, and isn't the crystal's.", "An elastically stable crystal can still have unstable vibrations.", "The remaining notes are on the crystal's structure and ground state.", "In a wide-gap oxide of Ti, V, Nb, Ta, Mo or W, the gap in r²SCAN is typically 0 to 15% below the measured edge of absorption, by our tests."], "values": {"bulk_modulus_GPa": 39.3, "shear_modulus_GPa": 32.9, "young_modulus_GPa": 77.2, "poisson_ratio": 0.17, "elastically_stable": true, "elastic_constants_GPa": {"C11": 94.8, "C12": 5.3, "C13": 25.4, "C33": 55.2, "C44": 33.6, "C14": -4.3, "C15": 1.6}, "density_g_per_cm3": 3.72, "hydrostatic_bulk_modulus_GPa": 38.9, "bulk_modulus_bounds_GPa": [38.9, 39.7], "shear_modulus_bounds_GPa": [30.9, 35.0], "universal_anisotropy_index": 0.69, "bulk_over_shear_modulus": 1.19, "young_moduli_along_x_y_z_GPa": [82.1, 82.1, 42.3], "linear_compressibilities_along_x_y_z_per_TPa": [7.04, 7.04, 11.6], "longitudinal_sound_speed_km_per_s": 4.73, "transverse_sound_speed_km_per_s": 2.98, "mean_sound_speed_km_per_s": 3.28, "debye_temperature_K": 396, "minimum_lattice_thermal_conductivity_W_per_m_K": 0.98}, "structure": {"cell": {"a": 8.75, "c": 23.016}, "sites": [["Al", "3a", 0, 0, 0.0011], ["Nb", "3a", 0, 0, 0.2171], ["Nb", "3a", 0, 0, 0.4968], ["Nb", "3a", 0, 0, 0.7113], ["As", "9b", 0.0091, 0.735, 0.1013], ["As", "9b", 0.0161, 0.2951, 0.6078], ["O", "9b", 0.0208, 0.1943, 0.5457], ["O", "9b", 0.0692, 0.8537, 0.7556], ["O", "9b", 0.0882, 0.8837, 0.0491], ["O", "9b", 0.1579, 0.4773, 0.9317], ["O", "9b", 0.1548, 0.6665, 0.1128], ["O", "9b", 0.1608, 0.6834, 0.8323], ["O", "9b", 0.196, 0.4608, 0.3264], ["O", "9b", 0.2035, 0.0834, 0.9541]], "relaxed_in": "r²SCAN", "starting_structure": "a guess, made by putting other elements into another crystal's structure, and relaxing or resizing it with learned potentials"}, "ground_state": {"method": "r²SCAN", "program": "dft", "energy_above_hull_meV_per_atom": 0, "magnetic_order": "none"}, "run_times": {"this_property": ["r²SCAN relaxation in a fixed cell for the elastic constants, 5 runs (34 atoms, 50 k-points): from 28 s (4 steps) to 2.1 min (7 steps) on 16 vCPUs (AMD EPYC), summing to 7.4 min."]}}